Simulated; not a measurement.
{"series": "Adsorption of SiHMe3 on rutile TiO₂(110)", "what_changes": "how the surface is ended", "about": "These values are gathered from the members' own records, and the series may have further members that aren't given here. A pair of members is compared in the methods that have both. The methods disagree on it if two put it in opposite orders, each by more than any stated margin, and it's otherwise too close to tell if one is within that margin. Signs are counted likewise. A percentage is null where the mean size is within the margin. Agreement between methods doesn't show that they're right.", "quantities": [{"quantity": "adsorption energy, in eV", "methods_and_checks": ["Plane-wave PAW DFT, with one adsorbate in a periodic slab's cell. A learned potential proposed the poses, r²SCAN+rVV10 relaxed the best, and the other functionals took its lowest structure, which they relaxed again on metals and left as it was elsewhere, so another form may be lower in them. Each value is for the lowest structure found in which the adsorbate stays whole, counted from the clean slab and the free adsorbate, and is negative for binding. A member that reacted in every start, or in effect in its lowest structure, is missing. Reactions weren't searched for and no barrier was calculated, so a member with no remark on a lower product may be only metastable too. Members can also differ in their cell, as each one's coverage shows, and unlike surfaces in their slab's thickness and in how fully they're ended."], "members": [{"member": "bare rutile TiO₂(110)", "note": "0.9 per nm²; H bonded to the surface's Ti at 2.07 Å; the search also met a lower product of a reaction, at -1.07 eV in r²SCAN+rVV10; that product may have a partly filled band, so its energy may depend more than usual on the coverage; its class is unchecked against measurements; its own record has a doubt", "r²SCAN+rVV10": -0.94, "rev-vdW-DF2": -0.81, "RPBE-D3": -0.92, "HSE06-D3": -1.12, "ωB97M-V": -0.98}, {"member": "chlorinated rutile TiO₂(110), with 2.6 terminal Cl and 2.6 bridging Cl per nm²", "note": "0.9 per nm²; H bonded to the surface's Ti at 2.08 Å; the search also met a lower product of a reaction, at -2.14 eV in r²SCAN+rVV10; its class is unchecked against measurements", "r²SCAN+rVV10": -0.92, "rev-vdW-DF2": -0.79, "RPBE-D3": -0.87, "HSE06-D3": -1.11, "ωB97M-V": -1.01}, {"member": "fluorinated rutile TiO₂(110), with 5.2 terminal F and 5.2 bridging F per nm²", "note": "0.9 per nm²; no bond to the surface; counted from a metastable form of the clean slab; the search also met a lower product of a reaction, at -3.32 eV in r²SCAN+rVV10; that product may have a partly filled band, so its energy may depend more than usual on the coverage; its class is unchecked against measurements; its own record has a doubt", "r²SCAN+rVV10": -0.34, "rev-vdW-DF2": -0.27, "RPBE-D3": -0.36, "HSE06-D3": -0.44, "ωB97M-V": -0.36}], "agreement": {"margin": 0.05, "all methods": {"on_each_member's_sign": {"agree": 3, "disagree": 0}, "on_each_pair's_order": {"agree": 2, "disagree": 0, "too_close_to_tell": 1}}, "rev-vdW-DF2 against r²SCAN+rVV10": {"on_each_member's_sign": {"agree": 3, "disagree": 0}, "on_each_pair's_order": {"agree": 2, "disagree": 0, "too_close_to_tell": 1}, "mean_difference": 0.11, "mean_absolute_difference_as_percent_of_the_mean_size": 15.0, "mean_absolute_difference_in_changes_between_members_as_percent_of_their_mean_size": 10.0}, "RPBE-D3 against r²SCAN+rVV10": {"on_each_member's_sign": {"agree": 3, "disagree": 0}, "on_each_pair's_order": {"agree": 2, "disagree": 0, "too_close_to_tell": 1}, "mean_difference": 0.0167, "mean_absolute_difference_as_percent_of_the_mean_size": 4.1, "mean_absolute_difference_in_changes_between_members_as_percent_of_their_mean_size": 11.7}, "HSE06-D3 against r²SCAN+rVV10": {"on_each_member's_sign": {"agree": 3, "disagree": 0}, "on_each_pair's_order": {"agree": 2, "disagree": 0, "too_close_to_tell": 1}, "mean_difference": -0.157, "mean_absolute_difference_as_percent_of_the_mean_size": 21.4, "mean_absolute_difference_in_changes_between_members_as_percent_of_their_mean_size": 15.0}, "ωB97M-V against r²SCAN+rVV10": {"on_each_member's_sign": {"agree": 3, "disagree": 0}, "on_each_pair's_order": {"agree": 2, "disagree": 0, "too_close_to_tell": 1}, "mean_difference": -0.05, "mean_absolute_difference_as_percent_of_the_mean_size": 6.8, "mean_absolute_difference_in_changes_between_members_as_percent_of_their_mean_size": 11.7}}}]}